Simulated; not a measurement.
{"series": "Adsorption of trimethylsilyl compounds, Me3SiX, on a free monolayer of MoS₂", "what_changes": "the group X", "about": "These values are gathered from the members' own records, and the series may have further members that aren't given here. A pair of members is compared in the methods that have both. The methods disagree on it if two put it in opposite orders, each by more than any stated margin, and it's otherwise too close to tell if one is within that margin. Signs are counted likewise. A percentage is null where the mean size is within the margin. Agreement between methods doesn't show that they're right.", "quantities": [{"quantity": "adsorption energy, in eV", "methods_and_checks": ["Plane-wave PAW DFT, with one adsorbate in a periodic slab's cell. A learned potential proposed the poses, r²SCAN+rVV10 relaxed the best, and the other functionals took its lowest structure, which they relaxed again on metals and left as it was elsewhere, so another form may be lower in them. Each value is for the lowest structure found in which the adsorbate stays whole, counted from the clean slab and the free adsorbate, and is negative for binding. A member that reacted in every start, or in effect in its lowest structure, is missing. Reactions weren't searched for and no barrier was calculated, so a member with no remark on a lower product may be only metastable too. Members can also differ in their cell, as each one's coverage shows, and unlike surfaces in their slab's thickness and in how fully they're ended."], "members": [{"member": "SiHMe3", "note": "0.7 per nm²; no bond to the surface; its class is unchecked against measurements", "r²SCAN+rVV10": -0.32, "rev-vdW-DF2": -0.33, "RPBE-D3": -0.41, "HSE06-D3": -0.51, "ωB97M-V": -0.4}, {"member": "SiMe4", "note": "0.7 per nm²; no bond to the surface; its class is unchecked against measurements", "r²SCAN+rVV10": -0.34, "rev-vdW-DF2": -0.34, "RPBE-D3": -0.42, "HSE06-D3": -0.53, "ωB97M-V": -0.43}, {"member": "SiMe3F", "note": "0.7 per nm²; no bond to the surface; its class is unchecked against measurements", "r²SCAN+rVV10": -0.33, "rev-vdW-DF2": -0.32, "RPBE-D3": -0.37, "HSE06-D3": -0.49, "ωB97M-V": -0.4}, {"member": "SiMe3Cl", "note": "0.7 per nm²; no bond to the surface; its class is unchecked against measurements", "r²SCAN+rVV10": -0.37, "rev-vdW-DF2": -0.37, "RPBE-D3": -0.43, "HSE06-D3": -0.57, "ωB97M-V": -0.46}, {"member": "SiMe3(OH)", "note": "0.7 per nm²; no bond to the surface; its class is unchecked against measurements", "r²SCAN+rVV10": -0.37, "rev-vdW-DF2": -0.36, "RPBE-D3": -0.41, "HSE06-D3": -0.53, "ωB97M-V": -0.44}, {"member": "SiMe3(OMe)", "note": "0.7 per nm²; no bond to the surface; its class is unchecked against measurements", "r²SCAN+rVV10": -0.43, "rev-vdW-DF2": -0.43, "RPBE-D3": -0.5, "HSE06-D3": -0.63, "ωB97M-V": -0.53}, {"member": "SiMe3(NMe2)", "note": "0.7 per nm²; no bond to the surface; its class is unchecked against measurements", "r²SCAN+rVV10": -0.54, "rev-vdW-DF2": -0.54, "RPBE-D3": -0.61, "HSE06-D3": -0.76, "ωB97M-V": -0.66}, {"member": "SiMe3(NHSiMe3)", "note": "0.7 per nm²; no bond to the surface; its class is unchecked against measurements", "r²SCAN+rVV10": -0.52, "rev-vdW-DF2": -0.53, "RPBE-D3": -0.66, "HSE06-D3": -0.85, "ωB97M-V": -0.65}], "agreement": {"margin": 0.05, "all methods": {"on_each_member's_sign": {"agree": 8, "disagree": 0}, "on_each_pair's_order": {"agree": 17, "disagree": 0, "too_close_to_tell": 11}}, "rev-vdW-DF2 against r²SCAN+rVV10": {"on_each_member's_sign": {"agree": 8, "disagree": 0}, "on_each_pair's_order": {"agree": 17, "disagree": 0, "too_close_to_tell": 11}, "mean_difference": 0.0, "mean_absolute_difference_as_percent_of_the_mean_size": 1.2, "mean_absolute_difference_in_changes_between_members_as_percent_of_their_mean_size": 8.7}, "RPBE-D3 against r²SCAN+rVV10": {"on_each_member's_sign": {"agree": 8, "disagree": 0}, "on_each_pair's_order": {"agree": 17, "disagree": 0, "too_close_to_tell": 11}, "mean_difference": -0.0737, "mean_absolute_difference_as_percent_of_the_mean_size": 18.3, "mean_absolute_difference_in_changes_between_members_as_percent_of_their_mean_size": 36.6}, "HSE06-D3 against r²SCAN+rVV10": {"on_each_member's_sign": {"agree": 8, "disagree": 0}, "on_each_pair's_order": {"agree": 17, "disagree": 0, "too_close_to_tell": 11}, "mean_difference": -0.206, "mean_absolute_difference_as_percent_of_the_mean_size": 51.2, "mean_absolute_difference_in_changes_between_members_as_percent_of_their_mean_size": 55.4}, "ωB97M-V against r²SCAN+rVV10": {"on_each_member's_sign": {"agree": 8, "disagree": 0}, "on_each_pair's_order": {"agree": 17, "disagree": 0, "too_close_to_tell": 11}, "mean_difference": -0.0938, "mean_absolute_difference_as_percent_of_the_mean_size": 23.3, "mean_absolute_difference_in_changes_between_members_as_percent_of_their_mean_size": 26.4}}}]}